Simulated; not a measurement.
{"material": "P-1 HfZrO₄(101) [baddeleyite (-101)] on P-3m1 CaMg₂As₂(10-11)", "family": "junctions of semiconductors and insulators", "design": {"substrate": "CaMg2As2", "film": "HfZrO4", "fit": 1}, "method": "One abrupt interface between two stoichiometric slabs in vacuum, at 0 K, with the film strained to the substrate. Indices are on the axes of each space group's standard setting. Each crystal was relaxed beforehand in r²SCAN+rVV10 in VASP. The learned potential PET-MAD ranked its faces and endings, and with D3 chose the arrangement, and but for magnetic metals and some other magnets set the film's thinning and inner displacements and each slab's far face, which DFT holds as they are. r²SCAN+rVV10 in our DFT code (PAW, 480 eV, dipole correction) relaxed up to 6 Å on each side of the interface, and the same atoms of each slab alone, for up to three pairs of endings. The values are those of the pair with the highest work of separation less the cost of its two cuts, which is the potential's less what the bare slabs gain in DFT. Band edges are those of the unstrained bulk crystals in HSE06, plus any spin–orbit shift from r²SCAN in VASP, lined up by the atoms' potentials in each slab's middle, and followed to the interface along any field there.", "check_against_measurements": {"summary": "The valence offsets were compared with published measurements on 103 pairs, whatever face was measured, and the conduction offsets on 40, many of them derived from measured gaps. They were 0.91 and 0.93 eV off (root mean square). Half of the valence offsets were within 0.38 eV, but 19 missed by over 1 eV, and the worst by 3.9 eV. Sorted afterwards, those with a face that is said to be made neutral by a partly filled plane, or with a warning of a field, did no better than predicting no change, and those with a gap of over 6 eV were about 1.2 eV off. The work and the dipole are unchecked. About a fifth of the library was added after this comparison: most of its magnets, ordered alloys and semimetals, every crystal of over 24 atoms, and those with Pr, Nd or a noble gas.", "properties": {"valence offset": {"bar": "missed, with a mean error in a change of 0.92 eV, against a bar of 0.35 and 1.76 for predicting no change", "least_change_taken_as_resolved": "0.95 eV"}, "conduction offset": {"bar": "missed, with a mean error in a change of 0.70 eV, against a bar of 0.35 and 1.42 for predicting no change", "least_change_taken_as_resolved": "0.95 eV"}}}, "warnings": ["HfZrO₄ is a small ordered cell, which stands for a crystal whose mixed atoms are usually disordered. Its gap and band edges may differ from a random one's by a few tenths of an eV.", "Nothing tests whether the two crystals would react, or whether this interface could be grown. Other faces, endings or oxygen contents can give very different values."], "caution": "Some of these results are doubtful; see the notes after them.", "substrate": {"formula": "CaMg2As2", "space_group": "P-3m1", "lattice_lengths_A": [4.335, 4.335, 7.099], "face": "(10-11)", "cells_in_the_ending": 1, "outer_planes_before_relaxing": "Mg, CaAs at 0.9 Å, As at 1.3 Å, Mg at 2.0 Å", "hse06_gap_eV": 1.84, "r2scan_rvv10_gap_without_spin_orbit_coupling_eV": 1.64, "spin_orbit_coupling_included": true, "bare_ionisation_energy_eV": 4.03, "bare_electron_affinity_eV": 2.19}, "film": {"formula": "HfZrO4", "space_group": "P-1", "lattice_lengths_A": [5.118, 5.194, 5.295], "face": "(101)", "cells_in_the_ending": 1, "outer_planes_before_relaxing": "O, HfO at 0.7 Å, HfO at 1.1 Å, O₂ at 1.9 Å", "note": "The lattice lengths are the unstrained crystal's, and the bare levels the strained film's.", "hse06_gap_eV": 5.37, "r2scan_rvv10_gap_without_spin_orbit_coupling_eV": 4.29, "spin_orbit_coupling_included": true, "bare_ionisation_energy_eV": 7.54, "bare_electron_affinity_eV": 2.18}, "fit": "2 cells of HfZrO₄(101) on 2 of CaMg₂As₂(10-11), with [11-1] along [2-1-1-3], in 69.6 Å² and 180 atoms; the film is strained by +1.9% and −2.4% in the plane and +0.4% along its normal", "values": {"valence_offset_eV": -3.32, "conduction_offset_eV": 0.2, "work_of_separation_J_per_m2": 1.35, "shortest_distance_across_A": 1.9, "interface_dipole_eV": 0.19, "alignment": "straddling (type I), with the lower conduction edge in CaMg₂As₂ and the higher valence edge in CaMg₂As₂"}, "standard_errors": {"work_of_separation_J_per_m2": 0.03, "valence_offset_eV": 0.12, "conduction_offset_eV": 0.12, "interface_dipole_eV": 0.08}, "definitions": {"valence_offset_eV": "The film's valence edge less the substrate's.", "conduction_offset_eV": "The film's conduction edge less the substrate's.", "work_of_separation_J_per_m2": "The energy to part the interface into two relaxed slabs, with the film still strained.", "shortest_distance_across_A": "The shortest distance between an atom of the substrate and one of the film.", "interface_dipole_eV": "How far joining raises the film's levels against the substrate's, from where a common vacuum level puts them.", "standard_errors": "Rough allowances for tied endings, a field in a slab, charge in r²SCAN's bands or a semimetal's gap on the k-mesh. They aren't statistical, and leave out the method's own error."}, "search": ["the learned potential PET-MAD, with D3's dispersion, relaxed 32 placings of 2 pairs of endings, and has a work of separation of 1.39 J/m² for this one", "CaMg₂As₂ ends, before relaxing and in one cell of its face, in Mg, CaAs at 0.9 Å, As at 1.3 Å, Mg at 2.0 Å", "HfZrO₄ ends, before relaxing and in one cell of its face, in O, HfO at 0.7 Å, HfO at 1.1 Å, O₂ at 1.9 Å", "HfZrO₄'s indices are on its ordered cell's axes, and its (101) is the (-101) face of its parent baddeleyite"], "other_endings": ["in the same DFT with HfZrO₄ ending in O, ZrO at 0.7 Å, ZrO at 1.1 Å, O₂ at 1.9 Å, which ranks 0.07 J/m² behind: valence offset −3.08 eV, conduction offset +0.44 eV, dipole +0.35 eV and work of separation 1.29 J/m² (its joined cell's furthest atom, of Mg, moved 0.72 Å)", "another pair of endings ties with the first, in this ranking or in the potential's alone, so its values could have come first"], "bonding": "shortest distance across 1.90 Å (O–Mg, the film's atom first); contacts within 1.17 times their covalent radii and 0.7 Å of both atoms' shortest: O–Mg 4.3 per nm² at 1.90–2.09 Å, O–Ca 1.4 per nm² at 2.26 Å, Hf–As 2.9 per nm² at 2.78–2.92 Å", "structure": {"cell_A": [[2.168, 8.031, 0.0], [-8.671, 0.0, 0.0], [0.0, 0.0, 53.76]], "symbols": "Mg As Ca As Mg Mg As Ca As Mg Mg As Ca As Mg Mg As Ca As Mg Mg As Ca As Mg Mg As Ca As Mg Mg As Ca As Mg Mg As Ca As Mg Mg As Ca As Mg Mg As Ca As Mg Mg As Ca As Mg Mg As Ca As Mg O Zr O O Zr O O Hf O O Hf O O Zr O O Zr O O Hf O O Hf O O Zr O O Zr O O Hf O O Hf O O Zr O O Zr O O Hf O O Hf O O Zr O O Zr O O Hf O O Hf O O Zr O O Zr O O Hf O O Hf O O Zr O O Zr O O Hf O O Hf O O Zr O O Zr O O Hf O O Hf O O Zr O O Zr O O Hf O O Hf O O Zr O O Zr O O Hf O O Hf O", "substrate_atoms": 60, "positions_from_the_learned_potential_A": [[-2.17, 3.81, 7.18], [-4.34, 5.14, 7.61], [-2.17, 7.33, 7.98], [-2.17, 1.39, 8.16], [-4.34, 2.65, 8.97], [-4.34, 5.54, 10.23], [-2.17, 6.88, 10.96], [-2.17, 1.02, 11.24], [-4.34, 3.16, 11.55], [-2.17, 4.48, 12.24], [-2.17, 7.33, 13.56], [-2.17, 0.61, 14.29], [-4.34, 2.76, 14.56], [-2.17, 4.92, 14.83], [-4.34, 6.23, 15.56], [-2.17, 1.05, 16.88], [-4.34, 2.36, 17.6], [-2.17, 4.52, 17.88], [-4.34, 6.68, 18.15], [-2.17, 7.99, 18.88], [-4.34, 2.81, 20.2], [-2.2, 4.14, 20.95], [-4.34, 6.3, 21.21], [-4.31, 0.37, 21.43], [-2.19, 1.73, 22.19], [-2.28, 4.63, 23.61], [-4.46, 5.92, 24.5], [-2.17, 7.93, 24.56], [-2.21, 2.21, 24.76], [-4.72, 3.62, 25.95], [-6.5, 3.81, 7.18], [-0.0, 5.14, 7.61], [-6.5, 7.33, 7.98], [-6.5, 1.39, 8.16], [-0.0, 2.65, 8.97], [-0.0, 5.54, 10.23], [-6.5, 6.88, 10.96], [-6.5, 1.02, 11.24], [-0.0, 3.16, 11.55], [-6.5, 4.48, 12.24], [-6.5, 7.33, 13.56], [-6.5, 0.61, 14.29], [0.0, 2.76, 14.56], [-6.5, 4.92, 14.83], [0.0, 6.23, 15.56], [-6.5, 1.05, 16.88], [0.0, 2.36, 17.6], [-6.5, 4.52, 17.88], [-0.0, 6.68, 18.15], [-6.5, 7.99, 18.88], [-0.0, 2.81, 20.2], [-6.49, 4.13, 20.86], [-0.01, 6.25, 21.23], [-0.0, 0.41, 21.46], [-6.45, 1.69, 22.14], [-6.4, 4.56, 23.44], [0.02, 5.85, 24.2], [2.03, 7.98, 24.42], [-6.36, 2.05, 24.64], [0.14, 3.33, 24.89], [-3.77, 4.07, 46.58], [-7.92, 1.33, 45.63], [-5.68, 1.67, 45.67], [-2.06, 7.42, 45.46], [0.14, 7.64, 45.27], [-0.98, 1.46, 44.62], [-7.14, 0.05, 44.37], [-5.06, 0.62, 43.98], [-4.16, 2.68, 43.75], [-2.97, 0.45, 43.43], [-2.06, 2.4, 43.2], [-3.3, 7.05, 42.71], [-6.17, 1.69, 42.47], [-5.07, 3.33, 41.8], [-2.8, 3.74, 41.67], [-1.52, 1.4, 41.42], [-2.49, 5.81, 41.33], [-1.36, 7.45, 40.65], [-4.23, 2.1, 40.42], [-2.24, 2.74, 39.84], [-6.73, 0.71, 39.66], [-3.4, 6.5, 39.44], [-4.63, 0.46, 39.27], [-2.64, 1.1, 38.69], [-3.35, 3.77, 38.46], [-7.63, 1.41, 37.81], [-5.36, 1.8, 37.69], [-1.94, 7.49, 37.44], [0.33, 7.88, 37.31], [-0.7, 1.5, 36.66], [-6.82, 0.16, 36.44], [-4.84, 0.8, 35.86], [-3.9, 2.79, 35.68], [-2.74, 0.55, 35.46], [-1.8, 2.54, 35.28], [-3.07, 7.2, 34.7], [-5.94, 1.83, 34.47], [-4.81, 3.49, 33.83], [-2.53, 3.88, 33.7], [-1.28, 1.54, 33.45], [-2.26, 5.94, 33.33], [-1.12, 7.6, 32.68], [-4.0, 2.24, 32.45], [-2.01, 2.85, 31.86], [-6.5, 0.84, 31.69], [-3.16, 6.63, 31.47], [-4.38, 0.6, 31.33], [-2.39, 1.18, 30.73], [-3.06, 3.84, 30.34], [-7.38, 1.56, 29.85], [-5.16, 1.95, 29.75], [-1.75, 7.63, 29.47], [0.63, 7.99, 29.27], [-3.8, 5.76, 28.73], [-6.68, 0.49, 28.26], [-4.51, 0.88, 27.98], [-3.82, 2.88, 27.6], [-2.49, 0.74, 27.63], [-1.61, 2.7, 27.43], [-2.88, 7.54, 26.66], [-0.52, 0.05, 46.58], [-2.5, 5.34, 45.63], [-0.26, 5.69, 45.67], [-7.48, 3.4, 45.46], [-5.28, 3.63, 45.27], [-4.24, 5.48, 44.62], [-1.72, 4.06, 44.37], [0.36, 4.64, 43.98], [1.25, 6.69, 43.75], [-6.22, 4.46, 43.43], [-5.31, 6.42, 43.2], [-0.05, 3.04, 42.71], [-0.75, 5.71, 42.47], [0.35, 7.35, 41.8], [-6.05, 7.75, 41.67], [-4.77, 5.42, 41.42], [-7.91, 1.8, 41.33], [-6.78, 3.44, 40.65], [1.19, 6.11, 40.42], [-5.5, 6.75, 39.84], [-1.31, 4.72, 39.66], [-0.15, 2.49, 39.44], [0.79, 4.48, 39.27], [-5.89, 5.12, 38.69], [2.07, 7.78, 38.46], [-2.21, 5.43, 37.81], [0.06, 5.81, 37.69], [-7.36, 3.48, 37.44], [-5.09, 3.86, 37.31], [-3.95, 5.52, 36.66], [-1.4, 4.17, 36.44], [0.58, 4.82, 35.86], [1.52, 6.8, 35.68], [-5.99, 4.57, 35.46], [-5.05, 6.56, 35.28], [0.19, 3.18, 34.7], [-0.52, 5.85, 34.47], [0.61, 7.51, 33.83], [-5.78, 7.89, 33.7], [-4.53, 5.56, 33.45], [-7.68, 1.93, 33.33], [-6.54, 3.58, 32.68], [1.42, 6.25, 32.45], [-5.25, 6.88, 31.88], [-1.09, 4.85, 31.66], [0.11, 2.63, 31.46], [1.04, 4.62, 31.3], [-5.64, 5.21, 30.73], [-6.28, 7.89, 30.4], [-1.97, 5.56, 29.84], [0.28, 5.93, 29.67], [-7.14, 3.66, 29.4], [-4.86, 4.0, 29.28], [-0.52, 1.77, 28.82], [-1.34, 4.59, 28.21], [0.9, 4.94, 27.87], [1.81, 6.89, 27.65], [-5.74, 4.65, 27.42], [-4.75, 6.73, 27.31], [0.24, 3.38, 26.79]], "relaxed_positions_A": [[-2.17, 3.81, 7.18], [-4.34, 5.14, 7.61], [-2.17, 7.33, 7.98], [-2.17, 1.39, 8.16], [-4.34, 2.65, 8.97], [-4.34, 5.54, 10.23], [-2.17, 6.88, 10.96], [-2.17, 1.02, 11.24], [-4.34, 3.16, 11.55], [-2.17, 4.48, 12.24], [-2.17, 7.33, 13.56], [-2.17, 0.61, 14.29], [-4.34, 2.76, 14.56], [-2.17, 4.92, 14.83], [-4.34, 6.23, 15.56], [-2.17, 1.05, 16.88], [-4.34, 2.36, 17.6], [-2.17, 4.52, 17.88], [-4.34, 6.68, 18.15], [-2.17, 7.99, 18.88], [-4.34, 2.81, 20.2], [-2.2, 4.14, 20.98], [-4.34, 6.29, 21.18], [-4.31, 0.36, 21.45], [-2.19, 1.73, 22.19], [-2.28, 4.62, 23.64], [-4.47, 5.91, 24.52], [-2.17, 7.9, 24.56], [-2.22, 2.19, 24.78], [-4.72, 3.63, 25.95], [-6.5, 3.81, 7.18], [-0.0, 5.14, 7.61], [-6.5, 7.33, 7.98], [-6.5, 1.39, 8.16], [-0.0, 2.65, 8.97], [-0.0, 5.54, 10.23], [-6.5, 6.88, 10.96], [-6.5, 1.02, 11.24], [-0.0, 3.16, 11.55], [-6.5, 4.48, 12.24], [-6.5, 7.33, 13.56], [-6.5, 0.61, 14.29], [0.0, 2.76, 14.56], [-6.5, 4.92, 14.83], [0.0, 6.23, 15.56], [-6.5, 1.05, 16.88], [0.0, 2.36, 17.6], [-6.5, 4.52, 17.88], [0.0, 6.68, 18.15], [-6.5, 7.99, 18.88], [0.0, 2.81, 20.2], [-6.49, 4.13, 20.89], [-0.01, 6.25, 21.24], [0.0, 0.41, 21.47], [-6.44, 1.68, 22.16], [-6.41, 4.54, 23.47], [0.03, 5.83, 24.29], [2.02, 7.98, 24.41], [-6.37, 2.02, 24.7], [0.14, 3.3, 24.92], [-3.78, 4.08, 46.59], [-7.93, 1.34, 45.64], [-5.69, 1.68, 45.67], [-2.07, 7.43, 45.47], [0.14, 7.65, 45.28], [-0.99, 1.47, 44.63], [-7.15, 0.06, 44.38], [-5.07, 0.63, 43.98], [-4.17, 2.69, 43.75], [-2.98, 0.46, 43.44], [-2.07, 2.41, 43.21], [-3.31, 7.06, 42.72], [-6.17, 1.7, 42.47], [-5.08, 3.34, 41.81], [-2.81, 3.75, 41.68], [-1.53, 1.41, 41.42], [-2.5, 5.82, 41.33], [-1.36, 7.46, 40.66], [-4.24, 2.11, 40.43], [-2.25, 2.75, 39.85], [-6.74, 0.72, 39.67], [-3.41, 6.51, 39.45], [-4.64, 0.47, 39.27], [-2.65, 1.11, 38.69], [-3.36, 3.78, 38.46], [-7.64, 1.42, 37.82], [-5.37, 1.81, 37.69], [-1.95, 7.5, 37.44], [0.32, 7.89, 37.32], [-0.71, 1.51, 36.67], [-6.83, 0.17, 36.44], [-4.85, 0.81, 35.86], [-3.91, 2.8, 35.69], [-2.75, 0.56, 35.46], [-1.81, 2.55, 35.29], [-3.07, 7.21, 34.71], [-5.95, 1.84, 34.48], [-4.81, 3.5, 33.83], [-2.54, 3.89, 33.71], [-1.29, 1.55, 33.46], [-2.27, 5.95, 33.33], [-1.13, 7.61, 32.68], [-4.0, 2.25, 32.46], [-2.02, 2.86, 31.85], [-6.5, 0.85, 31.71], [-3.17, 6.64, 31.48], [-4.39, 0.61, 31.32], [-2.39, 1.19, 30.75], [-3.07, 3.85, 30.36], [-7.39, 1.57, 29.85], [-5.16, 1.96, 29.75], [-1.75, 7.64, 29.48], [0.63, 8.0, 29.27], [-3.8, 5.77, 28.74], [-6.67, 0.48, 28.3], [-4.52, 0.88, 27.97], [-3.83, 2.9, 27.62], [-2.5, 0.76, 27.65], [-1.63, 2.7, 27.44], [-2.87, 7.53, 26.68], [-0.53, 0.07, 46.59], [-2.51, 5.35, 45.64], [-0.27, 5.7, 45.67], [-7.49, 3.41, 45.47], [-5.28, 3.64, 45.28], [-4.24, 5.49, 44.63], [-1.73, 4.07, 44.38], [0.35, 4.65, 43.98], [1.25, 6.7, 43.75], [-6.23, 4.47, 43.44], [-5.32, 6.43, 43.21], [-0.06, 3.05, 42.72], [-0.76, 5.72, 42.47], [0.34, 7.36, 41.81], [-6.06, 7.76, 41.68], [-4.78, 5.43, 41.42], [-7.92, 1.81, 41.33], [-6.78, 3.45, 40.66], [1.18, 6.12, 40.43], [-5.5, 6.76, 39.85], [-1.32, 4.74, 39.67], [-0.16, 2.5, 39.45], [0.78, 4.49, 39.27], [-5.9, 5.13, 38.69], [2.06, 7.79, 38.46], [-2.22, 5.44, 37.82], [0.05, 5.82, 37.69], [-7.37, 3.49, 37.44], [-5.1, 3.87, 37.32], [-3.96, 5.53, 36.67], [-1.41, 4.18, 36.44], [0.57, 4.83, 35.86], [1.51, 6.81, 35.69], [-6.0, 4.58, 35.46], [-5.06, 6.57, 35.29], [0.18, 3.19, 34.71], [-0.53, 5.86, 34.48], [0.61, 7.52, 33.83], [-5.79, 7.9, 33.71], [-4.54, 5.57, 33.46], [-7.69, 1.94, 33.33], [-6.55, 3.59, 32.68], [1.41, 6.26, 32.46], [-5.26, 6.89, 31.87], [-1.1, 4.87, 31.68], [0.1, 2.65, 31.48], [1.03, 4.64, 31.3], [-5.64, 5.22, 30.74], [-6.29, 7.9, 30.42], [-1.98, 5.58, 29.84], [0.27, 5.93, 29.68], [-7.14, 3.67, 29.4], [-4.87, 4.01, 29.27], [-0.51, 1.77, 28.83], [-1.34, 4.58, 28.23], [0.89, 4.95, 27.86], [1.8, 6.91, 27.69], [-5.75, 4.68, 27.43], [-4.76, 6.73, 27.31], [0.23, 3.38, 26.82]], "largest_force_eV_per_A": 0.007}, "notes_on_the_results": {"known_limit": "An outer plane is only partly filled on HfZrO₄(101) (which keeps O of a plane of O₂). Such a face's bare levels may be far from a real surface's, and so may the line-up where the crystals hardly bond. The comparison with measurements didn't count these among its partly filled polar planes. Under HfZrO₄(101), the ordered cell's planes have unlike shares of its two mixed elements, where a random alloy's are alike. So the bare levels and the values there belong to that ordering and ending, and needn't be the alloy's."}, "run_times": ["structure search with the learned potential PET-MAD and D3 (180 atoms): 362 s on 16 vCPUs (AMD EPYC).", "r²SCAN+rVV10 potentials and edges of a bulk crystal in our DFT code, 2 runs (5 to 12 atoms): 6 to 8 s each on 16 vCPUs (AMD EPYC).", "HSE06 band edges of a bulk crystal in our DFT code, 2 runs (5 to 12 atoms): 8 to 9 s each on 16 vCPUs (AMD EPYC).", "r²SCAN+rVV10 relaxation of a slab in our DFT code, 5 runs (60 to 180 atoms): 75 to 749 s each on 16 vCPUs (AMD EPYC, Intel Xeon).", "r²SCAN+rVV10 single point of a slab in our DFT code, 5 runs (60 to 180 atoms): 80 to 522 s each on 16 vCPUs (AMD EPYC, Intel Xeon)."]}